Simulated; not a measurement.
{"material": "P4₁2₁2 TeO₂(101) on Pbcn AlTaO₄(010)", "family": "junctions of semiconductors and insulators", "design": {"substrate": "AlTaO4", "film": "TeO2", "fit": 1}, "method": "One abrupt interface between two stoichiometric slabs in vacuum, at 0 K, with the film strained to the substrate. Indices are on the axes of each space group's standard setting. Each crystal was relaxed beforehand in r²SCAN+rVV10 in VASP. The learned potential PET-MAD ranked its faces and endings, and with D3 chose the arrangement, and but for magnetic metals and some other magnets set the film's thinning and inner displacements and each slab's far face, which DFT holds as they are. r²SCAN+rVV10 in our DFT code (PAW, 480 eV, dipole correction) relaxed up to 6 Å on each side of the interface, and the same atoms of each slab alone, for up to three pairs of endings. The values are those of the pair with the highest work of separation less the cost of its two cuts, which is the potential's less what the bare slabs gain in DFT. Band edges are those of the unstrained bulk crystals in HSE06, plus any spin–orbit shift from r²SCAN in VASP, lined up by the atoms' potentials in each slab's middle, and followed to the interface along any field there.", "check_against_measurements": {"summary": "The valence offsets were compared with published measurements on 103 pairs, whatever face was measured, and the conduction offsets on 40, many of them derived from measured gaps. They were 0.91 and 0.93 eV off (root mean square). Half of the valence offsets were within 0.38 eV, but 19 missed by over 1 eV, and the worst by 3.9 eV. Sorted afterwards, those with a face that is said to be made neutral by a partly filled plane, or with a warning of a field, did no better than predicting no change, and those with a gap of over 6 eV were about 1.2 eV off. The work and the dipole are unchecked. About a fifth of the library was added after this comparison: most of its magnets, ordered alloys and semimetals, every crystal of over 24 atoms, and those with Pr, Nd or a noble gas.", "properties": {"valence offset": {"bar": "missed, with a mean error in a change of 0.92 eV, against a bar of 0.35 and 1.76 for predicting no change", "least_change_taken_as_resolved": "0.95 eV"}, "conduction offset": {"bar": "missed, with a mean error in a change of 0.70 eV, against a bar of 0.35 and 1.42 for predicting no change", "least_change_taken_as_resolved": "0.95 eV"}}}, "warnings": ["Nothing tests how far the two crystals would react in time, or whether this interface could be grown. Other faces, endings or oxygen contents can give very different values."], "caution": "Some of these results are doubtful; see the notes after them.", "substrate": {"formula": "AlTaO4", "space_group": "Pbcn", "lattice_lengths_A": [4.462, 11.259, 4.749], "face": "(010)", "cells_in_the_ending": 1, "outer_planes_before_relaxing": "AlO₂, TaO₂ at 1.4 Å, TaO₂ at 2.9 Å", "on_the_relaxed_bare_face": "each element's outermost atom lies at a depth of 0.0 Å for O, 0.4 Å for Al and 1.2 Å for Ta", "hse06_gap_eV": 4.98, "r2scan_rvv10_gap_without_spin_orbit_coupling_eV": 3.94, "spin_orbit_coupling_included": true, "bare_ionisation_energy_eV": 7.74, "bare_electron_affinity_eV": 2.76}, "film": {"formula": "TeO2", "space_group": "P4_12_12", "lattice_lengths_A": [4.776, 4.776, 7.6], "face": "(101)", "cells_in_the_ending": 1, "outer_planes_before_relaxing": "TeO₂, TeO at 0.9 Å, O at 1.2 Å, TeO at 1.7 Å", "on_the_relaxed_bare_face": "each element's outermost atom lies at a depth of 0.0 Å for O and 0.1 Å for Te", "note": "The lattice lengths are the unstrained crystal's, and the bare levels the strained film's.", "hse06_gap_eV": 4.13, "r2scan_rvv10_gap_without_spin_orbit_coupling_eV": 3.46, "spin_orbit_coupling_included": true, "bare_ionisation_energy_eV": 7.11, "bare_electron_affinity_eV": 2.98}, "fit": "1 cell of TeO₂(101) on 2 of AlTaO₄(010), with [010] along [001], in 42.4 Å² and 156 atoms; the film is strained by −0.6% and −0.6% in the plane and +0.3% along its normal", "values": {"valence_offset_eV": 0.06, "conduction_offset_eV": -0.8, "work_of_separation_J_per_m2": 1.15, "shortest_distance_across_A": 1.85, "interface_dipole_eV": -0.57, "alignment": "between types I and II, as the two valence edges are nearly level"}, "standard_errors": {}, "definitions": {"valence_offset_eV": "The film's valence edge less the substrate's.", "conduction_offset_eV": "The film's conduction edge less the substrate's.", "work_of_separation_J_per_m2": "The energy to part the interface into two relaxed slabs, with the film still strained.", "shortest_distance_across_A": "The shortest distance between an atom of the substrate and one of the film.", "interface_dipole_eV": "How far joining raises the film's levels against the substrate's, from where a common vacuum level puts them."}, "search": ["the learned potential PET-MAD, with D3's dispersion, relaxed 32 placings, and has a work of separation of 1.21 J/m² for this one", "AlTaO₄ ends, before relaxing and in one cell of its face, in AlO₂, TaO₂ at 1.4 Å, TaO₂ at 2.9 Å", "TeO₂ ends, before relaxing and in one cell of its face, in TeO₂, TeO at 0.9 Å, O at 1.2 Å, TeO at 1.7 Å", "TeO₂ is chiral, and the search may have laid it in either hand"], "other_endings": [], "bonding": "shortest distance across 1.85 Å (O–Al, the film's atom first); contacts within 1.17 times their covalent radii and 0.7 Å of both atoms' shortest: O–Al 4.7 per nm² at 1.85 Å", "structure": {"cell_A": [[0.0, 4.749, 0.0], [-8.925, 0.0, 0.0], [0.0, 0.0, 56.0]], "symbols": "O O Al Ta O O O O Ta Al O O O O Al Ta O O O O Ta Al O O O O Al Ta O O O O Ta Al O O O O Al Ta O O O O Ta Al O O O O Al Ta O O O O Ta Al O O O O Al Ta O O O O Ta Al O O O O Al Ta O O O O Ta Al O O O O Al Ta O O O O Ta Al O O Te O O O Te O O Te O O O Te Te O O O Te O O Te O O O Te Te O O O Te O O Te O O O Te Te O O O Te O O Te O O O Te Te O O O Te O O Te O O O Te", "substrate_atoms": 96, "positions_from_the_learned_potential_A": [[-3.28, 4.62, 6.96], [-1.18, 2.5, 6.96], [-4.46, 1.19, 7.32], [-2.23, 3.56, 8.14], [-3.5, 2.09, 8.5], [-0.96, 0.29, 8.5], [-3.22, 4.4, 9.88], [-1.24, 2.72, 9.88], [-4.46, 1.19, 10.18], [-2.23, 3.56, 11.25], [-3.27, 2.02, 11.39], [-1.19, 0.36, 11.39], [-1.19, 2.74, 12.66], [-3.27, 4.39, 12.66], [-2.23, 1.19, 12.75], [-4.46, 3.56, 13.92], [-1.22, 0.39, 14.13], [-3.24, 1.99, 14.13], [-1.01, 2.76, 15.54], [-3.45, 4.36, 15.54], [-2.23, 1.19, 15.76], [-4.46, 3.56, 16.92], [-1.04, 0.36, 17.01], [-3.42, 2.01, 17.01], [-3.42, 4.39, 18.29], [-1.04, 2.74, 18.29], [-4.46, 1.19, 18.38], [-2.23, 3.56, 19.55], [-3.45, 1.99, 19.76], [-1.01, 0.39, 19.76], [-3.24, 4.36, 21.17], [-1.22, 2.76, 21.17], [-4.46, 1.19, 21.39], [-2.23, 3.56, 22.55], [-3.27, 2.01, 22.64], [-1.19, 0.36, 22.64], [-1.18, 2.74, 23.94], [-3.27, 4.39, 23.92], [-2.23, 1.19, 24.01], [-4.46, 3.55, 25.14], [-1.23, 0.36, 25.38], [-3.24, 2.01, 25.37], [-0.94, 2.68, 26.82], [-3.53, 4.4, 26.82], [-2.23, 1.16, 27.04], [-4.46, 3.47, 28.07], [-1.26, 0.21, 28.25], [-3.16, 2.21, 28.34], [-7.74, 4.62, 6.96], [-5.64, 2.5, 6.96], [-8.92, 1.19, 7.32], [-6.69, 3.56, 8.14], [-7.96, 2.09, 8.5], [-5.43, 0.29, 8.5], [-7.69, 4.4, 9.88], [-5.7, 2.72, 9.88], [-0.0, 1.19, 10.18], [-6.69, 3.56, 11.25], [-7.74, 2.02, 11.39], [-5.65, 0.36, 11.39], [-5.66, 2.74, 12.66], [-7.73, 4.39, 12.66], [-6.69, 1.19, 12.75], [0.0, 3.56, 13.92], [-5.68, 0.39, 14.13], [-7.7, 1.99, 14.13], [-5.47, 2.76, 15.54], [-7.91, 4.36, 15.54], [-6.69, 1.19, 15.76], [0.0, 3.56, 16.92], [-5.5, 0.36, 17.01], [-7.89, 2.01, 17.01], [-7.89, 4.39, 18.29], [-5.5, 2.74, 18.29], [0.0, 1.19, 18.38], [-6.69, 3.56, 19.55], [-7.91, 1.99, 19.76], [-5.47, 0.39, 19.76], [-7.7, 4.36, 21.17], [-5.68, 2.76, 21.17], [0.0, 1.19, 21.39], [-6.69, 3.56, 22.55], [-7.73, 2.01, 22.64], [-5.66, 0.36, 22.64], [-5.66, 2.73, 23.92], [-7.74, 4.38, 23.94], [-6.7, 1.19, 24.04], [-8.92, 3.55, 25.17], [-5.72, 0.35, 25.42], [-7.68, 2.02, 25.42], [-5.39, 2.64, 26.78], [-8.01, 4.46, 26.91], [-6.69, 1.16, 27.09], [-0.13, 3.55, 28.15], [-5.63, 0.16, 28.3], [-7.63, 2.3, 28.37], [-5.26, 0.8, 48.91], [-3.22, 1.54, 48.76], [-7.02, 4.7, 49.04], [-0.83, 0.03, 48.54], [-8.43, 3.48, 48.2], [-4.53, 4.15, 47.87], [-5.94, 1.83, 47.39], [-2.2, 0.96, 47.28], [-0.91, 2.33, 47.03], [-3.36, 2.45, 46.14], [-7.79, 3.94, 46.47], [-5.11, 3.09, 46.14], [-8.14, 0.75, 45.0], [-5.51, 1.48, 44.81], [-1.0, 0.18, 44.84], [-3.59, 4.43, 44.26], [-2.08, 3.29, 43.97], [-7.25, 4.31, 43.81], [-8.61, 1.89, 43.29], [-4.83, 0.91, 43.13], [-3.33, 2.06, 42.84], [-5.87, 2.6, 42.33], [-1.41, 3.91, 42.32], [-7.68, 3.1, 42.15], [-1.72, 0.76, 40.93], [-7.95, 1.48, 40.77], [-3.51, 0.14, 40.81], [-6.09, 4.42, 40.19], [-4.61, 3.29, 39.91], [-0.85, 4.31, 39.75], [-2.21, 1.89, 39.23], [-7.36, 0.91, 39.07], [-5.86, 2.06, 38.78], [-8.4, 2.6, 38.28], [-3.94, 3.91, 38.26], [-1.28, 3.1, 38.09], [-4.25, 0.76, 36.87], [-1.55, 1.48, 36.72], [-6.04, 0.14, 36.75], [-8.62, 4.42, 36.14], [-7.13, 3.29, 35.86], [-3.38, 4.31, 35.7], [-4.74, 1.89, 35.17], [-0.97, 0.95, 34.99], [-8.41, 2.07, 34.66], [-2.11, 2.49, 34.18], [-6.4, 3.86, 34.21], [-3.89, 3.11, 33.99], [-6.69, 0.84, 32.83], [-4.26, 1.65, 32.5], [-8.33, 4.71, 32.48], [-1.72, 0.89, 31.36], [-1.11, 3.82, 31.61], [-5.72, 4.36, 31.71], [-7.16, 1.93, 31.2], [-3.55, 1.52, 30.66], [-2.91, 3.3, 30.86], [-5.1, 2.78, 29.67], [-0.3, 3.39, 29.99], [-6.77, 3.49, 30.2]], "relaxed_positions_A": [[-3.28, 4.62, 6.96], [-1.18, 2.5, 6.96], [-4.46, 1.19, 7.32], [-2.23, 3.56, 8.14], [-3.5, 2.09, 8.5], [-0.96, 0.29, 8.5], [-3.22, 4.4, 9.88], [-1.24, 2.72, 9.88], [-4.46, 1.19, 10.18], [-2.23, 3.56, 11.25], [-3.27, 2.02, 11.39], [-1.19, 0.36, 11.39], [-1.19, 2.74, 12.66], [-3.27, 4.39, 12.66], [-2.23, 1.19, 12.75], [-4.46, 3.56, 13.92], [-1.22, 0.39, 14.13], [-3.24, 1.99, 14.13], [-1.01, 2.76, 15.54], [-3.45, 4.36, 15.54], [-2.23, 1.19, 15.76], [-4.46, 3.56, 16.92], [-1.04, 0.36, 17.01], [-3.42, 2.01, 17.01], [-3.42, 4.39, 18.29], [-1.04, 2.74, 18.29], [-4.46, 1.19, 18.38], [-2.23, 3.56, 19.55], [-3.45, 1.99, 19.76], [-1.01, 0.39, 19.76], [-3.24, 4.36, 21.17], [-1.22, 2.76, 21.17], [-4.46, 1.19, 21.39], [-2.23, 3.56, 22.55], [-3.27, 2.01, 22.64], [-1.19, 0.36, 22.64], [-1.18, 2.74, 23.93], [-3.27, 4.39, 23.91], [-2.23, 1.19, 24.02], [-4.46, 3.56, 25.14], [-1.23, 0.36, 25.38], [-3.24, 2.0, 25.36], [-0.94, 2.68, 26.81], [-3.53, 4.4, 26.82], [-2.24, 1.16, 27.04], [-4.47, 3.47, 28.07], [-1.25, 0.21, 28.25], [-3.16, 2.21, 28.34], [-7.74, 4.62, 6.96], [-5.64, 2.5, 6.96], [-8.92, 1.19, 7.32], [-6.69, 3.56, 8.14], [-7.96, 2.09, 8.5], [-5.43, 0.29, 8.5], [-7.69, 4.4, 9.88], [-5.7, 2.72, 9.88], [-0.0, 1.19, 10.18], [-6.69, 3.56, 11.25], [-7.74, 2.02, 11.39], [-5.65, 0.36, 11.39], [-5.66, 2.74, 12.66], [-7.73, 4.39, 12.66], [-6.69, 1.19, 12.75], [0.0, 3.56, 13.92], [-5.68, 0.39, 14.13], [-7.7, 1.99, 14.13], [-5.47, 2.76, 15.54], [-7.91, 4.36, 15.54], [-6.69, 1.19, 15.76], [0.0, 3.56, 16.92], [-5.5, 0.36, 17.01], [-7.89, 2.01, 17.01], [-7.89, 4.39, 18.29], [-5.5, 2.74, 18.29], [0.0, 1.19, 18.38], [-6.69, 3.56, 19.55], [-7.91, 1.99, 19.76], [-5.47, 0.39, 19.76], [-7.7, 4.36, 21.17], [-5.68, 2.76, 21.17], [0.0, 1.19, 21.39], [-6.69, 3.56, 22.55], [-7.73, 2.01, 22.64], [-5.66, 0.36, 22.64], [-5.66, 2.73, 23.92], [-7.74, 4.38, 23.93], [-6.7, 1.19, 24.04], [-8.92, 3.55, 25.18], [-5.72, 0.35, 25.42], [-7.68, 2.01, 25.42], [-5.39, 2.65, 26.78], [-8.01, 4.45, 26.9], [-6.7, 1.16, 27.09], [-0.13, 3.54, 28.15], [-5.62, 0.17, 28.29], [-7.64, 2.29, 28.35], [-5.28, 0.81, 48.93], [-3.24, 1.55, 48.78], [-7.04, 4.72, 49.05], [-0.85, 0.04, 48.55], [-8.46, 3.49, 48.21], [-4.55, 4.16, 47.88], [-5.96, 1.84, 47.4], [-2.22, 0.97, 47.3], [-0.93, 2.34, 47.04], [-3.38, 2.46, 46.15], [-7.81, 3.95, 46.48], [-5.13, 3.1, 46.16], [-8.16, 0.76, 45.01], [-5.53, 1.49, 44.83], [-1.02, 0.19, 44.85], [-3.61, 4.44, 44.28], [-2.1, 3.3, 43.98], [-7.27, 4.32, 43.82], [-8.63, 1.9, 43.3], [-4.85, 0.92, 43.14], [-3.35, 2.07, 42.85], [-5.89, 2.61, 42.35], [-1.44, 3.92, 42.33], [-7.7, 3.11, 42.16], [-1.75, 0.77, 40.94], [-7.97, 1.49, 40.79], [-3.53, 0.15, 40.82], [-6.11, 4.43, 40.21], [-4.63, 3.3, 39.93], [-0.87, 4.32, 39.77], [-2.24, 1.9, 39.24], [-7.38, 0.92, 39.09], [-5.88, 2.07, 38.8], [-8.42, 2.61, 38.29], [-3.96, 3.92, 38.27], [-1.31, 3.11, 38.1], [-4.27, 0.77, 36.89], [-1.57, 1.49, 36.73], [-6.06, 0.15, 36.77], [-8.64, 4.43, 36.15], [-7.15, 3.3, 35.87], [-3.4, 4.32, 35.71], [-4.76, 1.9, 35.19], [-0.99, 0.96, 35.01], [-8.43, 2.07, 34.68], [-2.12, 2.5, 34.2], [-6.44, 3.88, 34.22], [-3.9, 3.12, 34.02], [-6.71, 0.83, 32.84], [-4.25, 1.65, 32.52], [-8.35, 4.73, 32.47], [-1.74, 0.87, 31.38], [-1.1, 3.81, 31.62], [-5.72, 4.37, 31.72], [-7.15, 1.95, 31.22], [-3.56, 1.5, 30.7], [-2.9, 3.27, 30.86], [-5.1, 2.8, 29.68], [-0.3, 3.39, 29.99], [-6.76, 3.5, 30.23]], "largest_force_eV_per_A": 0.111}, "notes_on_the_results": {"warnings": ["The joined cell has rearranged, moving an atom of O in TeO₂ by 1.5 Å, and another search could end elsewhere."]}, "run_times": ["structure search with the learned potential PET-MAD and D3 (156 atoms): 548 s on 16 vCPUs (AMD EPYC).", "r²SCAN+rVV10 potentials and edges of a bulk crystal in our DFT code, 2 runs (12 to 24 atoms): 5 to 7 s each on 16 vCPUs (AMD EPYC).", "HSE06 band edges of a bulk crystal in our DFT code (24 atoms): 12 s on 60 vCPUs (AMD EPYC).", "HSE06 band edges of a bulk crystal in our DFT code (12 atoms): 10 s on 16 vCPUs (AMD EPYC).", "r²SCAN+rVV10 relaxation of a slab in our DFT code, 3 runs (60 to 156 atoms): 55 to 579 s each on 16 vCPUs (AMD EPYC, Intel Xeon).", "r²SCAN+rVV10 single point of a slab in our DFT code, 3 runs (60 to 156 atoms): 58 to 361 s each on 16 vCPUs (AMD EPYC, Intel Xeon)."]}